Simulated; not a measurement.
{"formula": "MnFe5Rh6", "space_group": "Cmmm", "property": "orbital make-up of the electronic states", "method": {"name": "r²SCAN, with Löwdin's projections of the states", "program": "our DFT code", "known_error": "In our tests on 61 crystals, our DFT code and VASP agreed within 0.05 eV on a centre and 1 point on a share nine times in ten, but another choice of orbitals often changes a share by 10 to 60% of itself, and typically moves a centre by 0.1 eV, or by 0.3 for an early metal's d and 0.7 for a metal's p."}, "notes": ["Our DFT code projects the states on free atoms' orbitals, made orthogonal by Löwdin's method, and our own script averages over energy, so counts and shares are approximate.", "A shell's centre is the mean energy of the middle 80% of its filled states, over all its element's atoms, and its marks are the means around their 10% and 90% points. Its count includes its share of the bonds, so a formally empty shell has one too.", "Energies are from the Fermi level, and states are counted down to −12 eV. A shell may have gaps between its marks, so its centre is a mean and needn't be a level. Weight in a distant band can pull a mark far out, and the centre too.", "Densities of states are of both spins, and are converged to about 5%, except beside narrow peaks and in dips. Those at the Fermi level are averaged over about 0.1 eV, so beside a steep edge they take in its tail.", "The rest of the states lies in shells that aren't named, such as most elements' outer s, or in no orbital, as between the atoms. Most metals' empty p shells aren't projected on, so their neighbours' counts and shares take in part of that weight.", "The remaining notes are on the crystal's structure and ground state.", "r²SCAN can give a metal moments that are too large, or that the real one lacks, and can choose the wrong order."], "caution": "The crystal's structure or ground state is in some doubt; see the notes after the results.", "structure": {"cell": {"a": 4.25, "b": 12.752, "c": 6.004}, "sites": [["Mn", "2a", 0, 0, 0], ["Fe", "2d", 0, 0, 0.5], ["Fe", "4i", 0, 0.3345, 0], ["Fe", "4j", 0, 0.3332, 0.5], ["Rh", "4l", 0, 0.5, 0.2544], ["Rh", "8n", 0, 0.1683, 0.252]], "relaxed_in": "r²SCAN", "starting_structure": "a guess, made by putting other elements into another crystal's structure, and relaxing or resizing it with learned potentials"}, "values": {"filled_shells": {"Mn 3d": {"electrons_per_atom": 5.5, "centre_eV": -2.83, "lower_mark_eV": -5.0, "upper_mark_eV": -1.2}, "Fe 3d": {"electrons_per_atom": 6.4, "centre_eV": -4.15, "lower_mark_eV": -5.9, "upper_mark_eV": -1.8}, "Rh 4d": {"electrons_per_atom": 8.4, "centre_eV": -3.23, "lower_mark_eV": -5.5, "upper_mark_eV": -1.5}}, "states_at_the_fermi_level_per_eV_per_atom": 0.56, "mean_states_per_eV_per_atom_in_ranges_from_the_fermi_level": {"−1.5 to 0 eV": 0.54, "−0.3 to 0 eV": 0.29, "0 to 0.3 eV": 0.93, "0 to 1.5 eV": 1.24}, "shares_at_the_fermi_level_percent": {"Fe 3d": 70, "Rh 4d": 17, "Mn 3d": 3, "the rest": 11}, "states_at_the_fermi_level_per_eV_per_atom_of_its_element": {"Mn 3d": 0.18, "Fe 3d": 0.94, "Rh 4d": 0.19}}, "ground_state": {"method": "r²SCAN", "program": "our DFT code", "energy_above_hull_meV_per_atom": 0, "magnetic_order": "ferromagnetic"}, "notes_on_the_results": {"notes": ["Within 1.5 eV of the Fermi level the density of states, per eV and atom and averaged over about 0.1 eV, is highest (1.58) at +0.70 eV. Within 1.5 eV of the Fermi level it is lowest (0.17) at −0.50 eV.", "The remaining notes are on the crystal's structure and ground state.", "The ground state leaves out spin–orbit coupling, which is strong on Rh, and can change or remove the moments, and with them the order and any gap."]}, "run_times": {"this_property": ["Our DFT code, r²SCAN single point with density of states (12 atoms, 486 k-points, 2,816-point k-mesh for the density of states, spin-polarised): 80 s on 16 vCPUs (AMD EPYC)."]}}